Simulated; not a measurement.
{"series": "Thermal ALD on Mo(110) from MoH2(EtCp)2", "what_changes": "the co-reactant", "about": "These values are gathered from the members' own records, and the series may have further members that aren't given here. A pair of members is compared in the methods that have both. The methods disagree on it if two put it in opposite orders, each by more than any stated margin, and it's otherwise too close to tell if one is within that margin. Signs are counted likewise. A percentage is null where the mean size is within the margin. Agreement between methods doesn't show that they're right.", "quantities": [{"quantity": "the lowest temperature at which the film grows, limited or not, in K", "methods_and_checks": ["Our own mean-field simulations of thermal ALD on one face of the film, every 25 °C from 50 to 650 °C, with rate constants from plane-wave DFT: rev-vdW-DF2's structures and vibrations, and each functional's single points. Doses are 10 Pa of the precursor for 2 s and 100 Pa of each co-reactant for 10 s. optB88-vdW is close kin to rev-vdW-DF2, and RPBE has no dispersion, which can give a molecule a false barrier to landing. The model has only the film's own surface and buries free carbon only where a quantity says so, so it can miss the decomposition that ends a real window. It assumes that by-products never return, so that an uphill cycle can run, that a dose of Si or B limits itself, and that just one layer of a compound film can react in a cycle, and mixes freely. It also assumes that H and a co-reactant's own species don't crowd the precursor's, though in DFT's layers they do. Many windows rest on that, so a note gives rev-vdW-DF2's value with shared crowding where it differs. Each cycle has its own list of steps, whose choice can change a carbon-bearing precursor's growth hundreds of times, and decide whether there is any. A full layer can jam, since a step's products need their whole size in it, which can give a false lack of growth. Growth can be very sensitive to those sizes: making one residue 7% smaller cut one cycle's a hundredfold, and giving fragments that differ only in H their own sizes, in place of one, moved some onsets by over 200 K, in several functionals alike. Growth counts as the film's where it's near its composition, the precursor doesn't go on depositing with its residues, and no one foreign solid stays favoured, with over one atom a nm² of its foreign elements on the face, through all the doses (in unlimited growth, the precursor's) of the last cycle, or of most of the last ones where they swing. One usually is after some dose, so a real film may be impure. Growth doesn't count as self-limited where a longer dose of the precursor, or of a co-reactant with Al or Zn, was found to raise the deposit steeply, to several layers. All four functionals put every checked deposition from a halide, a carbonyl or RuO4 too far uphill, by about half of its enthalpy's mean size, so a lack of growth, or etching, may be false even where they agree. This model missed our pass mark against published processes (70% of each outcome right, and temperatures within 50 K, better than guessing their median and 75% in order). So did an earlier version, whose cases guided its changes. It ran at its own doses, on flat faces, and is fitted to no case, but wasn't built blind to any. Growth counted, self-limited or not, at any temperature that the paper tried, unless one foreign solid stayed favoured. The figures are rev-vdW-DF2's. Its new cases are too few for a pass. Of 6 processes that grew the metal, it grew it in 3, but all of those are just old cases with one more dose. In 6 that grew an oxide or a nitride, it grew no metal, but nothing else either. For 7 precursors, its temperatures of decomposition were a mean 219 K from the published ones (42% of the absolute temperature; +162 K with its sign), or 120 K (23%; +40 K) if their carbon can become graphite, against 85 K for guessing their median. Many of the published ones are only upper bounds, and one is disputed. On the old cases, which are no test of the changes, it grew the metal in 19 of the 24 that did (RPBE in 4, and rev-vdW-DF2 in 2 if every adsorbate crowds every other), and wrongly in 3 of the 11 that didn't. It was off by 78 K (16%; +58 K) in 18 lowest reported temperatures of growth, against 47 K for guessing, and by 267 K (50%; +255 K) in 8 of decomposition, or 126 K (24%; +37 K) with graphite, against 86 K. Temperatures outside 50 to 650 °C count as those ends, and without graphite 9 of the 15 precursors didn't decompose below 650 °C. Most of the processes that grew the metal burn the ligands of Ru, Rh or Ir, and none confirms the model's growth from a chloride, or of a silicide or an aluminide. The model also missed our pass mark on published processes for Co, Cu, Ni, Pt, W and four nitrides, with no silicide or aluminide among them. They were listed beforehand, but the model was then changed after runs on closely related cycles, and a few weren't calculated. In rev-vdW-DF2 it grew the metal in 13 of 15 that did (7 if every adsorbate crowds every other, and 4 in RPBE), though two of those were only a Cu precursor's own decomposition. The count stayed at 13 until more of nitrogen's steps were added, which made it 14, but that came after these results had been seen, so the gain is no test. It grew the metal in just 2 of 12 more that had been set aside as poorer tests. It grew a conducting nitride in 2 of 10 that did, and only from 450 °C. Of 28 that gave an oxide, another nitride or nothing, it wrongly grew the conductor in 11 (4 with that crowding), and nothing in 14. With O₂ or O₃ as the only co-reactant, all 12 processes of Co, Cu, Ni and W really gave oxides, but it gave the metal in 7. It was off by a mean 122 K (23% of the absolute temperature; +89 K with its sign) in 11 lowest reported temperatures of growth, most of all on the nitrides, against 79 K for guessing their median. In 11 temperatures of decomposition, many only bounds and none on Cu or Ni, it was off by 264 K (51%; +264 K), or 135 K (26%; +84 K) with graphite, against 66 K. Those figures count as 650 °C the 2 that didn't grow below that, and the 7 that didn't decompose (1 with graphite)."], "members": [{"member": "(CH3)2NNH2", "note": "None up to 923 K in rev-vdW-DF2, r²SCAN+rVV10, optB88-vdW and RPBE. As the precursor lands, a ligand already lets go of much of its hold on the metal, so its binding includes that, and its first barriers aren't those of the whole molecule. Whether a search finds such a form is partly chance, and can make similar precursors' binding differ by over 2 eV. The precursor's carbon has no sink in the model's main runs, so any that stays shuts the face, and limits the growth by assumption. A lack of deposition by the precursor alone, or a window's upper end, is therefore no sign that it's stable. In the other limit, if its carbon can also become graphite with no barrier, which may be too easy, the precursor alone first goes on depositing at 200 °C in rev-vdW-DF2. Only bare C atoms and chains become graphite, so any other fragments can jam the face, and delay that by over 100 K."}, {"member": "(CH3)3CNH2", "note": "None up to 923 K in rev-vdW-DF2, r²SCAN+rVV10, optB88-vdW and RPBE. The cycles already deposit from 398 K in RPBE (solid Mo2C), and only the favouring of that solid keeps this from counting. How much of it would form wasn't calculated. As the precursor lands, a ligand already lets go of much of its hold on the metal, so its binding includes that, and its first barriers aren't those of the whole molecule. Whether a search finds such a form is partly chance, and can make similar precursors' binding differ by over 2 eV. The precursor's carbon has no sink in the model's main runs, so any that stays shuts the face, and limits the growth by assumption. A lack of deposition by the precursor alone, or a window's upper end, is therefore no sign that it's stable. In the other limit, if its carbon can also become graphite with no barrier, which may be too easy, the precursor alone first goes on depositing at 200 °C in rev-vdW-DF2. Only bare C atoms and chains become graphite, so any other fragments can jam the face, and delay that by over 100 K."}, {"member": "CH3CH(CH3)OH", "note": "None up to 923 K in rev-vdW-DF2, r²SCAN+rVV10, optB88-vdW and RPBE. The cycles already deposit from 398 K in RPBE (solid Mo2C), and only the favouring of that solid keeps this from counting. How much of it would form wasn't calculated. As the precursor lands, a ligand already lets go of much of its hold on the metal, so its binding includes that, and its first barriers aren't those of the whole molecule. Whether a search finds such a form is partly chance, and can make similar precursors' binding differ by over 2 eV. The precursor's carbon has no sink in the model's main runs, so any that stays shuts the face, and limits the growth by assumption. A lack of deposition by the precursor alone, or a window's upper end, is therefore no sign that it's stable. In the other limit, if its carbon can also become graphite with no barrier, which may be too easy, the precursor alone first goes on depositing at 200 °C in rev-vdW-DF2. Only bare C atoms and chains become graphite, so any other fragments can jam the face, and delay that by over 100 K."}, {"member": "CH3CH2I and then H2", "note": "None up to 923 K in rev-vdW-DF2, r²SCAN+rVV10, optB88-vdW and RPBE. The cycles already deposit from 373 K in RPBE (solid Mo2C), and only the favouring of that solid keeps this from counting. How much of it would form wasn't calculated. As the precursor lands, a ligand already lets go of much of its hold on the metal, so its binding includes that, and its first barriers aren't those of the whole molecule. Whether a search finds such a form is partly chance, and can make similar precursors' binding differ by over 2 eV. The precursor's carbon has no sink in the model's main runs, so any that stays shuts the face, and limits the growth by assumption. A lack of deposition by the precursor alone, or a window's upper end, is therefore no sign that it's stable. In the other limit, if its carbon can also become graphite with no barrier, which may be too easy, the precursor alone first goes on depositing at 200 °C in rev-vdW-DF2. Only bare C atoms and chains become graphite, so any other fragments can jam the face, and delay that by over 100 K. Growth counts as self-limited at 150 to 225 and 625 to 650 °C in RPBE, though it's unlimited at a lower temperature. Only thresholds tell the two apart, so it may still rise in step with the dose. "}, {"member": "CH3CH2OH", "note": "None up to 923 K in rev-vdW-DF2, r²SCAN+rVV10, optB88-vdW and RPBE. As the precursor lands, a ligand already lets go of much of its hold on the metal, so its binding includes that, and its first barriers aren't those of the whole molecule. Whether a search finds such a form is partly chance, and can make similar precursors' binding differ by over 2 eV. The precursor's carbon has no sink in the model's main runs, so any that stays shuts the face, and limits the growth by assumption. A lack of deposition by the precursor alone, or a window's upper end, is therefore no sign that it's stable. In the other limit, if its carbon can also become graphite with no barrier, which may be too easy, the precursor alone first goes on depositing at 200 °C in rev-vdW-DF2. Only bare C atoms and chains become graphite, so any other fragments can jam the face, and delay that by over 100 K."}, {"member": "CH3OH", "note": "None up to 923 K in rev-vdW-DF2, r²SCAN+rVV10, optB88-vdW and RPBE. The cycles already deposit from 398 K in RPBE (solid Mo2C), and only the favouring of that solid keeps this from counting. How much of it would form wasn't calculated. As the precursor lands, a ligand already lets go of much of its hold on the metal, so its binding includes that, and its first barriers aren't those of the whole molecule. Whether a search finds such a form is partly chance, and can make similar precursors' binding differ by over 2 eV. The precursor's carbon has no sink in the model's main runs, so any that stays shuts the face, and limits the growth by assumption. A lack of deposition by the precursor alone, or a window's upper end, is therefore no sign that it's stable. In the other limit, if its carbon can also become graphite with no barrier, which may be too easy, the precursor alone first goes on depositing at 200 °C in rev-vdW-DF2. Only bare C atoms and chains become graphite, so any other fragments can jam the face, and delay that by over 100 K. Growth counts as self-limited at 600 to 650 °C in RPBE, though it's unlimited at a lower temperature. Only thresholds tell the two apart, so it may still rise in step with the dose. "}, {"member": "H2", "note": "None up to 923 K in rev-vdW-DF2, r²SCAN+rVV10, optB88-vdW and RPBE. The cycles already deposit from 398 K in RPBE (solid Mo2C), and only the favouring of that solid keeps this from counting. How much of it would form wasn't calculated. As the precursor lands, a ligand already lets go of much of its hold on the metal, so its binding includes that, and its first barriers aren't those of the whole molecule. Whether a search finds such a form is partly chance, and can make similar precursors' binding differ by over 2 eV. The precursor's carbon has no sink in the model's main runs, so any that stays shuts the face, and limits the growth by assumption. A lack of deposition by the precursor alone, or a window's upper end, is therefore no sign that it's stable. In the other limit, if its carbon can also become graphite with no barrier, which may be too easy, the precursor alone first goes on depositing at 200 °C in rev-vdW-DF2. Only bare C atoms and chains become graphite, so any other fragments can jam the face, and delay that by over 100 K. Growth counts as self-limited at 150 to 250 and 450 to 650 °C in RPBE, though it's unlimited at a lower temperature. Only thresholds tell the two apart, so it may still rise in step with the dose. At 100 °C in RPBE, where no growth is given, Mo starts to deposit within 200 more cycles, though perhaps not as the pure film. A functional was run so long at one temperature at most, so growth may start late at others too."}, {"member": "H2O", "note": "None up to 923 K in RPBE. With shared crowding, none. The cycles already deposit from 648 K in rev-vdW-DF2 (solid MoC), 673 K in r²SCAN+rVV10 (solid MoC), 648 K in optB88-vdW (solid MoC) and 398 K in RPBE (solid Mo2C), and only the favouring of that solid keeps this from counting. How much of it would form wasn't calculated. As the precursor lands, a ligand already lets go of much of its hold on the metal, so its binding includes that, and its first barriers aren't those of the whole molecule. Whether a search finds such a form is partly chance, and can make similar precursors' binding differ by over 2 eV. The precursor's carbon has no sink in the model's main runs, so any that stays shuts the face, and limits the growth by assumption. A lack of deposition by the precursor alone, or a window's upper end, is therefore no sign that it's stable. In the other limit, if its carbon can also become graphite with no barrier, which may be too easy, the precursor alone first goes on depositing at 200 °C in rev-vdW-DF2. Only bare C atoms and chains become graphite, so any other fragments can jam the face, and delay that by over 100 K. Growth counts as self-limited at 350 to 400 °C in RPBE, though it's unlimited at a lower temperature. Only thresholds tell the two apart, so it may still rise in step with the dose. Near or below the simulated amounts of O*, DFT's layers rebuild the face or react, so their saturation is unsure, and a real face may go on reacting.", "rev-vdW-DF2": 723.0, "r²SCAN+rVV10": 773.0, "optB88-vdW": 723.0}, {"member": "H2O2", "note": "None up to 923 K in RPBE. With shared crowding, none. The cycles already deposit from 648 K in rev-vdW-DF2 (solid MoO2), 723 K in r²SCAN+rVV10 (solid MoO2) and 673 K in optB88-vdW (solid MoO2), and only the favouring of that solid keeps this from counting. How much of it would form wasn't calculated. As the precursor lands, a ligand already lets go of much of its hold on the metal, so its binding includes that, and its first barriers aren't those of the whole molecule. Whether a search finds such a form is partly chance, and can make similar precursors' binding differ by over 2 eV. The precursor's carbon has no sink in the model's main runs, so any that stays shuts the face, and limits the growth by assumption. A lack of deposition by the precursor alone, or a window's upper end, is therefore no sign that it's stable. In the other limit, if its carbon can also become graphite with no barrier, which may be too easy, the precursor alone first goes on depositing at 200 °C in rev-vdW-DF2. Only bare C atoms and chains become graphite, so any other fragments can jam the face, and delay that by over 100 K. Near or below the simulated amounts of O*, DFT's layers rebuild the face or react, so their saturation is unsure, and a real face may go on reacting.", "rev-vdW-DF2": 698.0, "r²SCAN+rVV10": 748.0, "optB88-vdW": 723.0}, {"member": "HCHO", "note": "None up to 923 K in rev-vdW-DF2, r²SCAN+rVV10, optB88-vdW and RPBE. With shared crowding, 923 K. The cycles already deposit from 923 K in rev-vdW-DF2 (solid C) and 898 K in optB88-vdW (solid C), and only the favouring of that solid keeps this from counting. How much of it would form wasn't calculated. As the precursor lands, a ligand already lets go of much of its hold on the metal, so its binding includes that, and its first barriers aren't those of the whole molecule. Whether a search finds such a form is partly chance, and can make similar precursors' binding differ by over 2 eV. The precursor's carbon has no sink in the model's main runs, so any that stays shuts the face, and limits the growth by assumption. A lack of deposition by the precursor alone, or a window's upper end, is therefore no sign that it's stable. In the other limit, if its carbon can also become graphite with no barrier, which may be too easy, the precursor alone first goes on depositing at 200 °C in rev-vdW-DF2. Only bare C atoms and chains become graphite, so any other fragments can jam the face, and delay that by over 100 K. Near or below the simulated amounts of O*, DFT's layers rebuild the face or react, so their saturation is unsure, and a real face may go on reacting."}, {"member": "HCOOH", "note": "None up to 923 K in RPBE. With shared crowding, none. The cycles already deposit from 673 K in r²SCAN+rVV10 (solid MoO2) and 473 K in RPBE (solid Mo4O11), and only the favouring of that solid keeps this from counting. How much of it would form wasn't calculated. At 425 °C rev-vdW-DF2 favours solid C after MoH2(EtCp)2, by 0.56 eV an atom; and MoO2 after HCOOH, by 0.63 eV an atom. The model keeps such atoms on top, for another dose to remove, so a real film may be less pure, or that solid. As the precursor lands, a ligand already lets go of much of its hold on the metal, so its binding includes that, and its first barriers aren't those of the whole molecule. Whether a search finds such a form is partly chance, and can make similar precursors' binding differ by over 2 eV. The precursor's carbon has no sink in the model's main runs, so any that stays shuts the face, and limits the growth by assumption. A lack of deposition by the precursor alone, or a window's upper end, is therefore no sign that it's stable. In the other limit, if its carbon can also become graphite with no barrier, which may be too easy, the precursor alone first goes on depositing at 200 °C in rev-vdW-DF2. Only bare C atoms and chains become graphite, so any other fragments can jam the face, and delay that by over 100 K. At 400 °C in rev-vdW-DF2; 400 °C in optB88-vdW; 175 °C in RPBE, where no growth is given, Mo starts to deposit within 200 more cycles, though perhaps not as the pure film. A functional was run so long at one temperature at most, so growth may start late at others too. At 250 to 375 °C in RPBE the cycles don't settle, but swing, and their mean is given. Such swings need the model's uniform layer, and may not be real. Near or below the simulated amounts of O*, DFT's layers rebuild the face or react, so their saturation is unsure, and a real face may go on reacting.", "rev-vdW-DF2": 698.0, "r²SCAN+rVV10": 698.0, "optB88-vdW": 698.0}, {"member": "HI and then H2", "note": "None up to 923 K in rev-vdW-DF2, r²SCAN+rVV10, optB88-vdW and RPBE. The cycles already deposit from 373 K in RPBE (solid Mo2C), and only the favouring of that solid keeps this from counting. How much of it would form wasn't calculated. As the precursor lands, a ligand already lets go of much of its hold on the metal, so its binding includes that, and its first barriers aren't those of the whole molecule. Whether a search finds such a form is partly chance, and can make similar precursors' binding differ by over 2 eV. The precursor's carbon has no sink in the model's main runs, so any that stays shuts the face, and limits the growth by assumption. A lack of deposition by the precursor alone, or a window's upper end, is therefore no sign that it's stable. In the other limit, if its carbon can also become graphite with no barrier, which may be too easy, the precursor alone first goes on depositing at 200 °C in rev-vdW-DF2. Only bare C atoms and chains become graphite, so any other fragments can jam the face, and delay that by over 100 K. Growth counts as self-limited at 150 to 250 and 450 to 650 °C in RPBE, though it's unlimited at a lower temperature. Only thresholds tell the two apart, so it may still rise in step with the dose. "}, {"member": "N2H4", "note": "None up to 923 K in rev-vdW-DF2, r²SCAN+rVV10, optB88-vdW and RPBE. With shared crowding, 873 K. The cycles already deposit from 698 K in rev-vdW-DF2 (solid C), 773 K in r²SCAN+rVV10 (solid MoC), 698 K in optB88-vdW (solid C) and 398 K in RPBE (solid MoN), and only the favouring of that solid keeps this from counting. How much of it would form wasn't calculated. As the precursor lands, a ligand already lets go of much of its hold on the metal, so its binding includes that, and its first barriers aren't those of the whole molecule. Whether a search finds such a form is partly chance, and can make similar precursors' binding differ by over 2 eV. The precursor's carbon has no sink in the model's main runs, so any that stays shuts the face, and limits the growth by assumption. A lack of deposition by the precursor alone, or a window's upper end, is therefore no sign that it's stable. In the other limit, if its carbon can also become graphite with no barrier, which may be too easy, the precursor alone first goes on depositing at 200 °C in rev-vdW-DF2. Only bare C atoms and chains become graphite, so any other fragments can jam the face, and delay that by over 100 K. Growth counts as self-limited at 400 to 650 °C in RPBE, though it's unlimited at a lower temperature. Only thresholds tell the two apart, so it may still rise in step with the dose. Near or below the simulated amounts of CN*, NH* and N*, DFT's layers rebuild the face or react, so their saturation is unsure, and a real face may go on reacting."}, {"member": "N2O", "note": "None up to 923 K in RPBE. With shared crowding, none. The cycles already deposit from 648 K in rev-vdW-DF2 (solid MoO2), 723 K in r²SCAN+rVV10 (solid MoO2) and 673 K in optB88-vdW (solid MoO2), and only the favouring of that solid keeps this from counting. How much of it would form wasn't calculated. As the precursor lands, a ligand already lets go of much of its hold on the metal, so its binding includes that, and its first barriers aren't those of the whole molecule. Whether a search finds such a form is partly chance, and can make similar precursors' binding differ by over 2 eV. The precursor's carbon has no sink in the model's main runs, so any that stays shuts the face, and limits the growth by assumption. A lack of deposition by the precursor alone, or a window's upper end, is therefore no sign that it's stable. In the other limit, if its carbon can also become graphite with no barrier, which may be too easy, the precursor alone first goes on depositing at 200 °C in rev-vdW-DF2. Only bare C atoms and chains become graphite, so any other fragments can jam the face, and delay that by over 100 K. At 175 °C in rev-vdW-DF2 the cycles don't settle, but swing, and their mean is given. Such swings need the model's uniform layer, and may not be real. Near or below the simulated amounts of O*, DFT's layers rebuild the face or react, so their saturation is unsure, and a real face may go on reacting.", "rev-vdW-DF2": 698.0, "r²SCAN+rVV10": 748.0, "optB88-vdW": 723.0}, {"member": "NH3", "note": "None up to 923 K in rev-vdW-DF2, r²SCAN+rVV10, optB88-vdW and RPBE. The cycles already deposit from 923 K in optB88-vdW (solid MoC) and 398 K in RPBE (solid Mo2C), and only the favouring of that solid keeps this from counting. How much of it would form wasn't calculated. As the precursor lands, a ligand already lets go of much of its hold on the metal, so its binding includes that, and its first barriers aren't those of the whole molecule. Whether a search finds such a form is partly chance, and can make similar precursors' binding differ by over 2 eV. The precursor's carbon has no sink in the model's main runs, so any that stays shuts the face, and limits the growth by assumption. A lack of deposition by the precursor alone, or a window's upper end, is therefore no sign that it's stable. In the other limit, if its carbon can also become graphite with no barrier, which may be too easy, the precursor alone first goes on depositing at 200 °C in rev-vdW-DF2. Only bare C atoms and chains become graphite, so any other fragments can jam the face, and delay that by over 100 K. Growth counts as self-limited at 475 to 650 °C in RPBE, though it's unlimited at a lower temperature. Only thresholds tell the two apart, so it may still rise in step with the dose. "}, {"member": "NH3 and then H2", "note": "None up to 923 K in rev-vdW-DF2, r²SCAN+rVV10, optB88-vdW and RPBE. The cycles already deposit from 898 K in optB88-vdW (solid MoC) and 373 K in RPBE (solid Mo2C), and only the favouring of that solid keeps this from counting. How much of it would form wasn't calculated. As the precursor lands, a ligand already lets go of much of its hold on the metal, so its binding includes that, and its first barriers aren't those of the whole molecule. Whether a search finds such a form is partly chance, and can make similar precursors' binding differ by over 2 eV. The precursor's carbon has no sink in the model's main runs, so any that stays shuts the face, and limits the growth by assumption. A lack of deposition by the precursor alone, or a window's upper end, is therefore no sign that it's stable. In the other limit, if its carbon can also become graphite with no barrier, which may be too easy, the precursor alone first goes on depositing at 200 °C in rev-vdW-DF2. Only bare C atoms and chains become graphite, so any other fragments can jam the face, and delay that by over 100 K. Growth counts as self-limited at 150 to 250 and 375 to 650 °C in RPBE, though it's unlimited at a lower temperature. Only thresholds tell the two apart, so it may still rise in step with the dose. "}, {"member": "O2", "note": "None up to 923 K in RPBE. With shared crowding, none. The cycles already deposit from 648 K in rev-vdW-DF2 (solid MoO2), 723 K in r²SCAN+rVV10 (solid MoO2) and 673 K in optB88-vdW (solid MoO2), and only the favouring of that solid keeps this from counting. How much of it would form wasn't calculated. With O2 or O3 alone, all 12 checked published processes of Co, Cu, Ni and W gave oxides, which can't grow in these cycles, so the growth of metallic Mo is probably false. As the precursor lands, a ligand already lets go of much of its hold on the metal, so its binding includes that, and its first barriers aren't those of the whole molecule. Whether a search finds such a form is partly chance, and can make similar precursors' binding differ by over 2 eV. The precursor's carbon has no sink in the model's main runs, so any that stays shuts the face, and limits the growth by assumption. A lack of deposition by the precursor alone, or a window's upper end, is therefore no sign that it's stable. In the other limit, if its carbon can also become graphite with no barrier, which may be too easy, the precursor alone first goes on depositing at 200 °C in rev-vdW-DF2. Only bare C atoms and chains become graphite, so any other fragments can jam the face, and delay that by over 100 K. At 175 °C in rev-vdW-DF2 the cycles don't settle, but swing, and their mean is given. Such swings need the model's uniform layer, and may not be real. Near or below the simulated amounts of O*, DFT's layers rebuild the face or react, so their saturation is unsure, and a real face may go on reacting.", "rev-vdW-DF2": 698.0, "r²SCAN+rVV10": 748.0, "optB88-vdW": 723.0}, {"member": "O2 and then CH3OH", "note": "With shared crowding, none. At 300 °C rev-vdW-DF2 favours solid C after MoH2(EtCp)2, by 0.50 eV an atom; and MoO2 after O2, by 1.60 eV an atom; and MoC after CH3OH, by 0.34 eV an atom. The model keeps such atoms on top, for another dose to remove, so a real film may be less pure, or that solid. At 225 °C in RPBE the deposit rises in step with the precursor's dose, though the precursor alone deposits almost nothing. That run has only the shared steps, and may crowd the precursor's own O, N or Si differently, so either result may be false. As the precursor lands, a ligand already lets go of much of its hold on the metal, so its binding includes that, and its first barriers aren't those of the whole molecule. Whether a search finds such a form is partly chance, and can make similar precursors' binding differ by over 2 eV. The precursor's carbon has no sink in the model's main runs, so any that stays shuts the face, and limits the growth by assumption. A lack of deposition by the precursor alone, or a window's upper end, is therefore no sign that it's stable. In the other limit, if its carbon can also become graphite with no barrier, which may be too easy, the precursor alone first goes on depositing at 200 °C in rev-vdW-DF2. Only bare C atoms and chains become graphite, so any other fragments can jam the face, and delay that by over 100 K. Growth counts as self-limited at 275 to 350 and 525 to 575 °C in RPBE, but may not be saturated, since at up to 100 K less the deposit rises steeply with a longer dose. At 175 °C in optB88-vdW the cycles don't settle, but swing, and their mean is given. Such swings need the model's uniform layer, and may not be real. Near or below the simulated amounts of O*, DFT's layers rebuild the face or react, so their saturation is unsure, and a real face may go on reacting.", "rev-vdW-DF2": 448.0, "r²SCAN+rVV10": 498.0, "optB88-vdW": 448.0, "RPBE": 448.0}, {"member": "O2 and then H2", "note": "None up to 923 K in RPBE. With shared crowding, none. The cycles already deposit from 573 K in rev-vdW-DF2 (solid MoO2), 573 K in r²SCAN+rVV10 (solid MoO2) and 623 K in optB88-vdW (solid MoO2), and only the favouring of that solid keeps this from counting. How much of it would form wasn't calculated. At 400 °C rev-vdW-DF2 favours solid C after MoH2(EtCp)2, by 0.52 eV an atom; and MoO2 after O2, by 1.51 eV an atom; and MoO2 after H2, by 0.09 eV an atom. The model keeps such atoms on top, for another dose to remove, so a real film may be less pure, or that solid. As the precursor lands, a ligand already lets go of much of its hold on the metal, so its binding includes that, and its first barriers aren't those of the whole molecule. Whether a search finds such a form is partly chance, and can make similar precursors' binding differ by over 2 eV. The precursor's carbon has no sink in the model's main runs, so any that stays shuts the face, and limits the growth by assumption. A lack of deposition by the precursor alone, or a window's upper end, is therefore no sign that it's stable. In the other limit, if its carbon can also become graphite with no barrier, which may be too easy, the precursor alone first goes on depositing at 200 °C in rev-vdW-DF2. Only bare C atoms and chains become graphite, so any other fragments can jam the face, and delay that by over 100 K. Near or below the simulated amounts of O*, DFT's layers rebuild the face or react, so their saturation is unsure, and a real face may go on reacting.", "rev-vdW-DF2": 673.0, "r²SCAN+rVV10": 698.0, "optB88-vdW": 673.0}, {"member": "O2 and then NH3", "note": "None up to 923 K in RPBE. With shared crowding, none. The cycles already deposit from 673 K in rev-vdW-DF2 (solid MoO2), 723 K in r²SCAN+rVV10 (solid MoO2) and 673 K in optB88-vdW (solid MoO2), and only the favouring of that solid keeps this from counting. How much of it would form wasn't calculated. As the precursor lands, a ligand already lets go of much of its hold on the metal, so its binding includes that, and its first barriers aren't those of the whole molecule. Whether a search finds such a form is partly chance, and can make similar precursors' binding differ by over 2 eV. The precursor's carbon has no sink in the model's main runs, so any that stays shuts the face, and limits the growth by assumption. A lack of deposition by the precursor alone, or a window's upper end, is therefore no sign that it's stable. In the other limit, if its carbon can also become graphite with no barrier, which may be too easy, the precursor alone first goes on depositing at 200 °C in rev-vdW-DF2. Only bare C atoms and chains become graphite, so any other fragments can jam the face, and delay that by over 100 K. Near or below the simulated amounts of O*, DFT's layers rebuild the face or react, so their saturation is unsure, and a real face may go on reacting.", "rev-vdW-DF2": 698.0, "r²SCAN+rVV10": 748.0, "optB88-vdW": 723.0}, {"member": "O3", "note": "None up to 923 K in RPBE. With shared crowding, none. The cycles already deposit from 648 K in rev-vdW-DF2 (solid MoO2), 723 K in r²SCAN+rVV10 (solid MoO2) and 673 K in optB88-vdW (solid MoO2), and only the favouring of that solid keeps this from counting. How much of it would form wasn't calculated. With O2 or O3 alone, all 12 checked published processes of Co, Cu, Ni and W gave oxides, which can't grow in these cycles, so the growth of metallic Mo is probably false. As the precursor lands, a ligand already lets go of much of its hold on the metal, so its binding includes that, and its first barriers aren't those of the whole molecule. Whether a search finds such a form is partly chance, and can make similar precursors' binding differ by over 2 eV. The precursor's carbon has no sink in the model's main runs, so any that stays shuts the face, and limits the growth by assumption. A lack of deposition by the precursor alone, or a window's upper end, is therefore no sign that it's stable. In the other limit, if its carbon can also become graphite with no barrier, which may be too easy, the precursor alone first goes on depositing at 200 °C in rev-vdW-DF2. Only bare C atoms and chains become graphite, so any other fragments can jam the face, and delay that by over 100 K. At 175 °C in rev-vdW-DF2 the cycles don't settle, but swing, and their mean is given. Such swings need the model's uniform layer, and may not be real. Near or below the simulated amounts of O*, DFT's layers rebuild the face or react, so their saturation is unsure, and a real face may go on reacting.", "rev-vdW-DF2": 698.0, "r²SCAN+rVV10": 748.0, "optB88-vdW": 723.0}, {"member": "O3 and then H2", "note": "None up to 923 K in RPBE. With shared crowding, none. The cycles already deposit from 573 K in rev-vdW-DF2 (solid MoO2), 573 K in r²SCAN+rVV10 (solid MoO2) and 623 K in optB88-vdW (solid MoO2), and only the favouring of that solid keeps this from counting. How much of it would form wasn't calculated. At 400 °C rev-vdW-DF2 favours solid C after MoH2(EtCp)2, by 0.52 eV an atom; and MoO2 after O3, by 1.65 eV an atom; and MoO2 after H2, by 0.09 eV an atom. The model keeps such atoms on top, for another dose to remove, so a real film may be less pure, or that solid. As the precursor lands, a ligand already lets go of much of its hold on the metal, so its binding includes that, and its first barriers aren't those of the whole molecule. Whether a search finds such a form is partly chance, and can make similar precursors' binding differ by over 2 eV. The precursor's carbon has no sink in the model's main runs, so any that stays shuts the face, and limits the growth by assumption. A lack of deposition by the precursor alone, or a window's upper end, is therefore no sign that it's stable. In the other limit, if its carbon can also become graphite with no barrier, which may be too easy, the precursor alone first goes on depositing at 200 °C in rev-vdW-DF2. Only bare C atoms and chains become graphite, so any other fragments can jam the face, and delay that by over 100 K. Near or below the simulated amounts of O*, DFT's layers rebuild the face or react, so their saturation is unsure, and a real face may go on reacting.", "rev-vdW-DF2": 673.0, "r²SCAN+rVV10": 698.0, "optB88-vdW": 673.0}, {"member": "chd", "note": "None up to 923 K in rev-vdW-DF2, r²SCAN+rVV10, optB88-vdW and RPBE. The cycles already deposit from 398 K in RPBE (solid Mo2C), and only the favouring of that solid keeps this from counting. How much of it would form wasn't calculated. As the precursor lands, a ligand already lets go of much of its hold on the metal, so its binding includes that, and its first barriers aren't those of the whole molecule. Whether a search finds such a form is partly chance, and can make similar precursors' binding differ by over 2 eV. The precursor's carbon has no sink in the model's main runs, so any that stays shuts the face, and limits the growth by assumption. A lack of deposition by the precursor alone, or a window's upper end, is therefore no sign that it's stable. In the other limit, if its carbon can also become graphite with no barrier, which may be too easy, the precursor alone first goes on depositing at 200 °C in rev-vdW-DF2. Only bare C atoms and chains become graphite, so any other fragments can jam the face, and delay that by over 100 K."}], "agreement": {"margin": 25.0, "all methods but RPBE": {"on_each_member's_sign": {"agree": 10, "disagree": 0}, "on_each_pair's_order": {"agree": 11, "disagree": 0, "too_close_to_tell": 34}}, "all methods": {"on_each_member's_sign": {"agree": 10, "disagree": 0}, "on_each_pair's_order": {"agree": 11, "disagree": 0, "too_close_to_tell": 34}}, "r²SCAN+rVV10 against rev-vdW-DF2": {"on_each_member's_sign": {"agree": 10, "disagree": 0}, "on_each_pair's_order": {"agree": 11, "disagree": 0, "too_close_to_tell": 34}, "mean_difference": 40.0, "mean_absolute_difference_as_percent_of_the_mean_size": 6.0, "mean_absolute_difference_in_changes_between_members_as_percent_of_their_mean_size": 27.0}, "optB88-vdW against rev-vdW-DF2": {"on_each_member's_sign": {"agree": 10, "disagree": 0}, "on_each_pair's_order": {"agree": 11, "disagree": 0, "too_close_to_tell": 34}, "mean_difference": 12.5, "mean_absolute_difference_as_percent_of_the_mean_size": 1.9, "mean_absolute_difference_in_changes_between_members_as_percent_of_their_mean_size": 22.5}}}, {"quantity": "the width of the film's window of self-limited growth up to 400 °C, in K (25 for each temperature in it)", "methods_and_checks": ["Our own mean-field simulations of thermal ALD on one face of the film, every 25 °C from 50 to 650 °C, with rate constants from plane-wave DFT: rev-vdW-DF2's structures and vibrations, and each functional's single points. Doses are 10 Pa of the precursor for 2 s and 100 Pa of each co-reactant for 10 s. optB88-vdW is close kin to rev-vdW-DF2, and RPBE has no dispersion, which can give a molecule a false barrier to landing. The model has only the film's own surface and buries free carbon only where a quantity says so, so it can miss the decomposition that ends a real window. It assumes that by-products never return, so that an uphill cycle can run, that a dose of Si or B limits itself, and that just one layer of a compound film can react in a cycle, and mixes freely. It also assumes that H and a co-reactant's own species don't crowd the precursor's, though in DFT's layers they do. Many windows rest on that, so a note gives rev-vdW-DF2's value with shared crowding where it differs. Each cycle has its own list of steps, whose choice can change a carbon-bearing precursor's growth hundreds of times, and decide whether there is any. A full layer can jam, since a step's products need their whole size in it, which can give a false lack of growth. Growth can be very sensitive to those sizes: making one residue 7% smaller cut one cycle's a hundredfold, and giving fragments that differ only in H their own sizes, in place of one, moved some onsets by over 200 K, in several functionals alike. Growth counts as the film's where it's near its composition, the precursor doesn't go on depositing with its residues, and no one foreign solid stays favoured, with over one atom a nm² of its foreign elements on the face, through all the doses (in unlimited growth, the precursor's) of the last cycle, or of most of the last ones where they swing. One usually is after some dose, so a real film may be impure. Growth doesn't count as self-limited where a longer dose of the precursor, or of a co-reactant with Al or Zn, was found to raise the deposit steeply, to several layers. All four functionals put every checked deposition from a halide, a carbonyl or RuO4 too far uphill, by about half of its enthalpy's mean size, so a lack of growth, or etching, may be false even where they agree. This model missed our pass mark against published processes (70% of each outcome right, and temperatures within 50 K, better than guessing their median and 75% in order). So did an earlier version, whose cases guided its changes. It ran at its own doses, on flat faces, and is fitted to no case, but wasn't built blind to any. Growth counted, self-limited or not, at any temperature that the paper tried, unless one foreign solid stayed favoured. The figures are rev-vdW-DF2's. Its new cases are too few for a pass. Of 6 processes that grew the metal, it grew it in 3, but all of those are just old cases with one more dose. In 6 that grew an oxide or a nitride, it grew no metal, but nothing else either. For 7 precursors, its temperatures of decomposition were a mean 219 K from the published ones (42% of the absolute temperature; +162 K with its sign), or 120 K (23%; +40 K) if their carbon can become graphite, against 85 K for guessing their median. Many of the published ones are only upper bounds, and one is disputed. On the old cases, which are no test of the changes, it grew the metal in 19 of the 24 that did (RPBE in 4, and rev-vdW-DF2 in 2 if every adsorbate crowds every other), and wrongly in 3 of the 11 that didn't. It was off by 78 K (16%; +58 K) in 18 lowest reported temperatures of growth, against 47 K for guessing, and by 267 K (50%; +255 K) in 8 of decomposition, or 126 K (24%; +37 K) with graphite, against 86 K. Temperatures outside 50 to 650 °C count as those ends, and without graphite 9 of the 15 precursors didn't decompose below 650 °C. Most of the processes that grew the metal burn the ligands of Ru, Rh or Ir, and none confirms the model's growth from a chloride, or of a silicide or an aluminide. The model also missed our pass mark on published processes for Co, Cu, Ni, Pt, W and four nitrides, with no silicide or aluminide among them. They were listed beforehand, but the model was then changed after runs on closely related cycles, and a few weren't calculated. In rev-vdW-DF2 it grew the metal in 13 of 15 that did (7 if every adsorbate crowds every other, and 4 in RPBE), though two of those were only a Cu precursor's own decomposition. The count stayed at 13 until more of nitrogen's steps were added, which made it 14, but that came after these results had been seen, so the gain is no test. It grew the metal in just 2 of 12 more that had been set aside as poorer tests. It grew a conducting nitride in 2 of 10 that did, and only from 450 °C. Of 28 that gave an oxide, another nitride or nothing, it wrongly grew the conductor in 11 (4 with that crowding), and nothing in 14. With O₂ or O₃ as the only co-reactant, all 12 processes of Co, Cu, Ni and W really gave oxides, but it gave the metal in 7. It was off by a mean 122 K (23% of the absolute temperature; +89 K with its sign) in 11 lowest reported temperatures of growth, most of all on the nitrides, against 79 K for guessing their median. In 11 temperatures of decomposition, many only bounds and none on Cu or Ni, it was off by 264 K (51%; +264 K), or 135 K (26%; +84 K) with graphite, against 66 K. Those figures count as 650 °C the 2 that didn't grow below that, and the 7 that didn't decompose (1 with graphite)."], "members": [{"member": "(CH3)2NNH2", "note": "As the precursor lands, a ligand already lets go of much of its hold on the metal, so its binding includes that, and its first barriers aren't those of the whole molecule. Whether a search finds such a form is partly chance, and can make similar precursors' binding differ by over 2 eV. The precursor's carbon has no sink in the model's main runs, so any that stays shuts the face, and limits the growth by assumption. A lack of deposition by the precursor alone, or a window's upper end, is therefore no sign that it's stable. In the other limit, if its carbon can also become graphite with no barrier, which may be too easy, the precursor alone first goes on depositing at 200 °C in rev-vdW-DF2. Only bare C atoms and chains become graphite, so any other fragments can jam the face, and delay that by over 100 K.", "rev-vdW-DF2": 0.0, "r²SCAN+rVV10": 0.0, "optB88-vdW": 0.0, "RPBE": 0.0}, {"member": "(CH3)3CNH2", "note": "As the precursor lands, a ligand already lets go of much of its hold on the metal, so its binding includes that, and its first barriers aren't those of the whole molecule. Whether a search finds such a form is partly chance, and can make similar precursors' binding differ by over 2 eV. The precursor's carbon has no sink in the model's main runs, so any that stays shuts the face, and limits the growth by assumption. A lack of deposition by the precursor alone, or a window's upper end, is therefore no sign that it's stable. In the other limit, if its carbon can also become graphite with no barrier, which may be too easy, the precursor alone first goes on depositing at 200 °C in rev-vdW-DF2. Only bare C atoms and chains become graphite, so any other fragments can jam the face, and delay that by over 100 K.", "rev-vdW-DF2": 0.0, "r²SCAN+rVV10": 0.0, "optB88-vdW": 0.0, "RPBE": 0.0}, {"member": "CH3CH(CH3)OH", "note": "As the precursor lands, a ligand already lets go of much of its hold on the metal, so its binding includes that, and its first barriers aren't those of the whole molecule. Whether a search finds such a form is partly chance, and can make similar precursors' binding differ by over 2 eV. The precursor's carbon has no sink in the model's main runs, so any that stays shuts the face, and limits the growth by assumption. A lack of deposition by the precursor alone, or a window's upper end, is therefore no sign that it's stable. In the other limit, if its carbon can also become graphite with no barrier, which may be too easy, the precursor alone first goes on depositing at 200 °C in rev-vdW-DF2. Only bare C atoms and chains become graphite, so any other fragments can jam the face, and delay that by over 100 K.", "rev-vdW-DF2": 0.0, "r²SCAN+rVV10": 0.0, "optB88-vdW": 0.0, "RPBE": 0.0}, {"member": "CH3CH2I and then H2", "note": "As the precursor lands, a ligand already lets go of much of its hold on the metal, so its binding includes that, and its first barriers aren't those of the whole molecule. Whether a search finds such a form is partly chance, and can make similar precursors' binding differ by over 2 eV. The precursor's carbon has no sink in the model's main runs, so any that stays shuts the face, and limits the growth by assumption. A lack of deposition by the precursor alone, or a window's upper end, is therefore no sign that it's stable. In the other limit, if its carbon can also become graphite with no barrier, which may be too easy, the precursor alone first goes on depositing at 200 °C in rev-vdW-DF2. Only bare C atoms and chains become graphite, so any other fragments can jam the face, and delay that by over 100 K. Growth counts as self-limited at 150 to 225 and 625 to 650 °C in RPBE, though it's unlimited at a lower temperature. Only thresholds tell the two apart, so it may still rise in step with the dose. ", "rev-vdW-DF2": 0.0, "r²SCAN+rVV10": 0.0, "optB88-vdW": 0.0, "RPBE": 0.0}, {"member": "CH3CH2OH", "note": "As the precursor lands, a ligand already lets go of much of its hold on the metal, so its binding includes that, and its first barriers aren't those of the whole molecule. Whether a search finds such a form is partly chance, and can make similar precursors' binding differ by over 2 eV. The precursor's carbon has no sink in the model's main runs, so any that stays shuts the face, and limits the growth by assumption. A lack of deposition by the precursor alone, or a window's upper end, is therefore no sign that it's stable. In the other limit, if its carbon can also become graphite with no barrier, which may be too easy, the precursor alone first goes on depositing at 200 °C in rev-vdW-DF2. Only bare C atoms and chains become graphite, so any other fragments can jam the face, and delay that by over 100 K.", "rev-vdW-DF2": 0.0, "r²SCAN+rVV10": 0.0, "optB88-vdW": 0.0, "RPBE": 0.0}, {"member": "CH3OH", "note": "As the precursor lands, a ligand already lets go of much of its hold on the metal, so its binding includes that, and its first barriers aren't those of the whole molecule. Whether a search finds such a form is partly chance, and can make similar precursors' binding differ by over 2 eV. The precursor's carbon has no sink in the model's main runs, so any that stays shuts the face, and limits the growth by assumption. A lack of deposition by the precursor alone, or a window's upper end, is therefore no sign that it's stable. In the other limit, if its carbon can also become graphite with no barrier, which may be too easy, the precursor alone first goes on depositing at 200 °C in rev-vdW-DF2. Only bare C atoms and chains become graphite, so any other fragments can jam the face, and delay that by over 100 K. Growth counts as self-limited at 600 to 650 °C in RPBE, though it's unlimited at a lower temperature. Only thresholds tell the two apart, so it may still rise in step with the dose. ", "rev-vdW-DF2": 0.0, "r²SCAN+rVV10": 0.0, "optB88-vdW": 0.0, "RPBE": 0.0}, {"member": "H2", "note": "As the precursor lands, a ligand already lets go of much of its hold on the metal, so its binding includes that, and its first barriers aren't those of the whole molecule. Whether a search finds such a form is partly chance, and can make similar precursors' binding differ by over 2 eV. The precursor's carbon has no sink in the model's main runs, so any that stays shuts the face, and limits the growth by assumption. A lack of deposition by the precursor alone, or a window's upper end, is therefore no sign that it's stable. In the other limit, if its carbon can also become graphite with no barrier, which may be too easy, the precursor alone first goes on depositing at 200 °C in rev-vdW-DF2. Only bare C atoms and chains become graphite, so any other fragments can jam the face, and delay that by over 100 K. Growth counts as self-limited at 150 to 250 and 450 to 650 °C in RPBE, though it's unlimited at a lower temperature. Only thresholds tell the two apart, so it may still rise in step with the dose. At 100 °C in RPBE, where no growth is given, Mo starts to deposit within 200 more cycles, though perhaps not as the pure film. A functional was run so long at one temperature at most, so growth may start late at others too.", "rev-vdW-DF2": 0.0, "r²SCAN+rVV10": 0.0, "optB88-vdW": 0.0, "RPBE": 0.0}, {"member": "H2O", "note": "As the precursor lands, a ligand already lets go of much of its hold on the metal, so its binding includes that, and its first barriers aren't those of the whole molecule. Whether a search finds such a form is partly chance, and can make similar precursors' binding differ by over 2 eV. The precursor's carbon has no sink in the model's main runs, so any that stays shuts the face, and limits the growth by assumption. A lack of deposition by the precursor alone, or a window's upper end, is therefore no sign that it's stable. In the other limit, if its carbon can also become graphite with no barrier, which may be too easy, the precursor alone first goes on depositing at 200 °C in rev-vdW-DF2. Only bare C atoms and chains become graphite, so any other fragments can jam the face, and delay that by over 100 K. Growth counts as self-limited at 350 to 400 °C in RPBE, though it's unlimited at a lower temperature. Only thresholds tell the two apart, so it may still rise in step with the dose. Near or below the simulated amounts of O*, DFT's layers rebuild the face or react, so their saturation is unsure, and a real face may go on reacting.", "rev-vdW-DF2": 0.0, "r²SCAN+rVV10": 0.0, "optB88-vdW": 0.0, "RPBE": 0.0}, {"member": "H2O2", "note": "As the precursor lands, a ligand already lets go of much of its hold on the metal, so its binding includes that, and its first barriers aren't those of the whole molecule. Whether a search finds such a form is partly chance, and can make similar precursors' binding differ by over 2 eV. The precursor's carbon has no sink in the model's main runs, so any that stays shuts the face, and limits the growth by assumption. A lack of deposition by the precursor alone, or a window's upper end, is therefore no sign that it's stable. In the other limit, if its carbon can also become graphite with no barrier, which may be too easy, the precursor alone first goes on depositing at 200 °C in rev-vdW-DF2. Only bare C atoms and chains become graphite, so any other fragments can jam the face, and delay that by over 100 K. Near or below the simulated amounts of O*, DFT's layers rebuild the face or react, so their saturation is unsure, and a real face may go on reacting.", "rev-vdW-DF2": 0.0, "r²SCAN+rVV10": 0.0, "optB88-vdW": 0.0, "RPBE": 0.0}, {"member": "HCHO", "note": "As the precursor lands, a ligand already lets go of much of its hold on the metal, so its binding includes that, and its first barriers aren't those of the whole molecule. Whether a search finds such a form is partly chance, and can make similar precursors' binding differ by over 2 eV. The precursor's carbon has no sink in the model's main runs, so any that stays shuts the face, and limits the growth by assumption. A lack of deposition by the precursor alone, or a window's upper end, is therefore no sign that it's stable. In the other limit, if its carbon can also become graphite with no barrier, which may be too easy, the precursor alone first goes on depositing at 200 °C in rev-vdW-DF2. Only bare C atoms and chains become graphite, so any other fragments can jam the face, and delay that by over 100 K. Near or below the simulated amounts of O*, DFT's layers rebuild the face or react, so their saturation is unsure, and a real face may go on reacting.", "rev-vdW-DF2": 0.0, "r²SCAN+rVV10": 0.0, "optB88-vdW": 0.0, "RPBE": 0.0}, {"member": "HCOOH", "note": "As the precursor lands, a ligand already lets go of much of its hold on the metal, so its binding includes that, and its first barriers aren't those of the whole molecule. Whether a search finds such a form is partly chance, and can make similar precursors' binding differ by over 2 eV. The precursor's carbon has no sink in the model's main runs, so any that stays shuts the face, and limits the growth by assumption. A lack of deposition by the precursor alone, or a window's upper end, is therefore no sign that it's stable. In the other limit, if its carbon can also become graphite with no barrier, which may be too easy, the precursor alone first goes on depositing at 200 °C in rev-vdW-DF2. Only bare C atoms and chains become graphite, so any other fragments can jam the face, and delay that by over 100 K. At 400 °C in rev-vdW-DF2; 400 °C in optB88-vdW; 175 °C in RPBE, where no growth is given, Mo starts to deposit within 200 more cycles, though perhaps not as the pure film. A functional was run so long at one temperature at most, so growth may start late at others too. At 250 to 375 °C in RPBE the cycles don't settle, but swing, and their mean is given. Such swings need the model's uniform layer, and may not be real. Near or below the simulated amounts of O*, DFT's layers rebuild the face or react, so their saturation is unsure, and a real face may go on reacting.", "rev-vdW-DF2": 0.0, "r²SCAN+rVV10": 0.0, "optB88-vdW": 0.0, "RPBE": 0.0}, {"member": "HI and then H2", "note": "As the precursor lands, a ligand already lets go of much of its hold on the metal, so its binding includes that, and its first barriers aren't those of the whole molecule. Whether a search finds such a form is partly chance, and can make similar precursors' binding differ by over 2 eV. The precursor's carbon has no sink in the model's main runs, so any that stays shuts the face, and limits the growth by assumption. A lack of deposition by the precursor alone, or a window's upper end, is therefore no sign that it's stable. In the other limit, if its carbon can also become graphite with no barrier, which may be too easy, the precursor alone first goes on depositing at 200 °C in rev-vdW-DF2. Only bare C atoms and chains become graphite, so any other fragments can jam the face, and delay that by over 100 K. Growth counts as self-limited at 150 to 250 and 450 to 650 °C in RPBE, though it's unlimited at a lower temperature. Only thresholds tell the two apart, so it may still rise in step with the dose. ", "rev-vdW-DF2": 0.0, "r²SCAN+rVV10": 0.0, "optB88-vdW": 0.0, "RPBE": 0.0}, {"member": "N2H4", "note": "As the precursor lands, a ligand already lets go of much of its hold on the metal, so its binding includes that, and its first barriers aren't those of the whole molecule. Whether a search finds such a form is partly chance, and can make similar precursors' binding differ by over 2 eV. The precursor's carbon has no sink in the model's main runs, so any that stays shuts the face, and limits the growth by assumption. A lack of deposition by the precursor alone, or a window's upper end, is therefore no sign that it's stable. In the other limit, if its carbon can also become graphite with no barrier, which may be too easy, the precursor alone first goes on depositing at 200 °C in rev-vdW-DF2. Only bare C atoms and chains become graphite, so any other fragments can jam the face, and delay that by over 100 K. Growth counts as self-limited at 400 to 650 °C in RPBE, though it's unlimited at a lower temperature. Only thresholds tell the two apart, so it may still rise in step with the dose. Near or below the simulated amounts of CN*, NH* and N*, DFT's layers rebuild the face or react, so their saturation is unsure, and a real face may go on reacting.", "rev-vdW-DF2": 0.0, "r²SCAN+rVV10": 0.0, "optB88-vdW": 0.0, "RPBE": 0.0}, {"member": "N2O", "note": "As the precursor lands, a ligand already lets go of much of its hold on the metal, so its binding includes that, and its first barriers aren't those of the whole molecule. Whether a search finds such a form is partly chance, and can make similar precursors' binding differ by over 2 eV. The precursor's carbon has no sink in the model's main runs, so any that stays shuts the face, and limits the growth by assumption. A lack of deposition by the precursor alone, or a window's upper end, is therefore no sign that it's stable. In the other limit, if its carbon can also become graphite with no barrier, which may be too easy, the precursor alone first goes on depositing at 200 °C in rev-vdW-DF2. Only bare C atoms and chains become graphite, so any other fragments can jam the face, and delay that by over 100 K. At 175 °C in rev-vdW-DF2 the cycles don't settle, but swing, and their mean is given. Such swings need the model's uniform layer, and may not be real. Near or below the simulated amounts of O*, DFT's layers rebuild the face or react, so their saturation is unsure, and a real face may go on reacting.", "rev-vdW-DF2": 0.0, "r²SCAN+rVV10": 0.0, "optB88-vdW": 0.0, "RPBE": 0.0}, {"member": "NH3", "note": "As the precursor lands, a ligand already lets go of much of its hold on the metal, so its binding includes that, and its first barriers aren't those of the whole molecule. Whether a search finds such a form is partly chance, and can make similar precursors' binding differ by over 2 eV. The precursor's carbon has no sink in the model's main runs, so any that stays shuts the face, and limits the growth by assumption. A lack of deposition by the precursor alone, or a window's upper end, is therefore no sign that it's stable. In the other limit, if its carbon can also become graphite with no barrier, which may be too easy, the precursor alone first goes on depositing at 200 °C in rev-vdW-DF2. Only bare C atoms and chains become graphite, so any other fragments can jam the face, and delay that by over 100 K. Growth counts as self-limited at 475 to 650 °C in RPBE, though it's unlimited at a lower temperature. Only thresholds tell the two apart, so it may still rise in step with the dose. ", "rev-vdW-DF2": 0.0, "r²SCAN+rVV10": 0.0, "optB88-vdW": 0.0, "RPBE": 0.0}, {"member": "NH3 and then H2", "note": "As the precursor lands, a ligand already lets go of much of its hold on the metal, so its binding includes that, and its first barriers aren't those of the whole molecule. Whether a search finds such a form is partly chance, and can make similar precursors' binding differ by over 2 eV. The precursor's carbon has no sink in the model's main runs, so any that stays shuts the face, and limits the growth by assumption. A lack of deposition by the precursor alone, or a window's upper end, is therefore no sign that it's stable. In the other limit, if its carbon can also become graphite with no barrier, which may be too easy, the precursor alone first goes on depositing at 200 °C in rev-vdW-DF2. Only bare C atoms and chains become graphite, so any other fragments can jam the face, and delay that by over 100 K. Growth counts as self-limited at 150 to 250 and 375 to 650 °C in RPBE, though it's unlimited at a lower temperature. Only thresholds tell the two apart, so it may still rise in step with the dose. ", "rev-vdW-DF2": 0.0, "r²SCAN+rVV10": 0.0, "optB88-vdW": 0.0, "RPBE": 0.0}, {"member": "O2", "note": "With O2 or O3 alone, all 12 checked published processes of Co, Cu, Ni and W gave oxides, which can't grow in these cycles, so the growth of metallic Mo is probably false. As the precursor lands, a ligand already lets go of much of its hold on the metal, so its binding includes that, and its first barriers aren't those of the whole molecule. Whether a search finds such a form is partly chance, and can make similar precursors' binding differ by over 2 eV. The precursor's carbon has no sink in the model's main runs, so any that stays shuts the face, and limits the growth by assumption. A lack of deposition by the precursor alone, or a window's upper end, is therefore no sign that it's stable. In the other limit, if its carbon can also become graphite with no barrier, which may be too easy, the precursor alone first goes on depositing at 200 °C in rev-vdW-DF2. Only bare C atoms and chains become graphite, so any other fragments can jam the face, and delay that by over 100 K. At 175 °C in rev-vdW-DF2 the cycles don't settle, but swing, and their mean is given. Such swings need the model's uniform layer, and may not be real. Near or below the simulated amounts of O*, DFT's layers rebuild the face or react, so their saturation is unsure, and a real face may go on reacting.", "rev-vdW-DF2": 0.0, "r²SCAN+rVV10": 0.0, "optB88-vdW": 0.0, "RPBE": 0.0}, {"member": "O2 and then CH3OH", "note": "With shared crowding, 0 K. The precursor's own deposition leaves 25 K of rev-vdW-DF2's window if its carbon can also become graphite with no barrier. At 300 °C rev-vdW-DF2 favours solid C after MoH2(EtCp)2, by 0.50 eV an atom; and MoO2 after O2, by 1.60 eV an atom; and MoC after CH3OH, by 0.34 eV an atom. The model keeps such atoms on top, for another dose to remove, so a real film may be less pure, or that solid. At 225 °C in RPBE the deposit rises in step with the precursor's dose, though the precursor alone deposits almost nothing. That run has only the shared steps, and may crowd the precursor's own O, N or Si differently, so either result may be false. As the precursor lands, a ligand already lets go of much of its hold on the metal, so its binding includes that, and its first barriers aren't those of the whole molecule. Whether a search finds such a form is partly chance, and can make similar precursors' binding differ by over 2 eV. The precursor's carbon has no sink in the model's main runs, so any that stays shuts the face, and limits the growth by assumption. A lack of deposition by the precursor alone, or a window's upper end, is therefore no sign that it's stable. In the other limit, if its carbon can also become graphite with no barrier, which may be too easy, the precursor alone first goes on depositing at 200 °C in rev-vdW-DF2. Only bare C atoms and chains become graphite, so any other fragments can jam the face, and delay that by over 100 K. Growth counts as self-limited at 275 to 350 and 525 to 575 °C in RPBE, but may not be saturated, since at up to 100 K less the deposit rises steeply with a longer dose. At 175 °C in optB88-vdW the cycles don't settle, but swing, and their mean is given. Such swings need the model's uniform layer, and may not be real. Near or below the simulated amounts of O*, DFT's layers rebuild the face or react, so their saturation is unsure, and a real face may go on reacting.", "rev-vdW-DF2": 250.0, "r²SCAN+rVV10": 50.0, "optB88-vdW": 200.0, "RPBE": 25.0}, {"member": "O2 and then H2", "note": "With shared crowding, 0 K. The precursor's own deposition leaves 0 K of rev-vdW-DF2's window if its carbon can also become graphite with no barrier. At 400 °C rev-vdW-DF2 favours solid C after MoH2(EtCp)2, by 0.52 eV an atom; and MoO2 after O2, by 1.51 eV an atom; and MoO2 after H2, by 0.09 eV an atom. The model keeps such atoms on top, for another dose to remove, so a real film may be less pure, or that solid. As the precursor lands, a ligand already lets go of much of its hold on the metal, so its binding includes that, and its first barriers aren't those of the whole molecule. Whether a search finds such a form is partly chance, and can make similar precursors' binding differ by over 2 eV. The precursor's carbon has no sink in the model's main runs, so any that stays shuts the face, and limits the growth by assumption. A lack of deposition by the precursor alone, or a window's upper end, is therefore no sign that it's stable. In the other limit, if its carbon can also become graphite with no barrier, which may be too easy, the precursor alone first goes on depositing at 200 °C in rev-vdW-DF2. Only bare C atoms and chains become graphite, so any other fragments can jam the face, and delay that by over 100 K. Near or below the simulated amounts of O*, DFT's layers rebuild the face or react, so their saturation is unsure, and a real face may go on reacting.", "rev-vdW-DF2": 25.0, "r²SCAN+rVV10": 0.0, "optB88-vdW": 25.0, "RPBE": 0.0}, {"member": "O2 and then NH3", "note": "As the precursor lands, a ligand already lets go of much of its hold on the metal, so its binding includes that, and its first barriers aren't those of the whole molecule. Whether a search finds such a form is partly chance, and can make similar precursors' binding differ by over 2 eV. The precursor's carbon has no sink in the model's main runs, so any that stays shuts the face, and limits the growth by assumption. A lack of deposition by the precursor alone, or a window's upper end, is therefore no sign that it's stable. In the other limit, if its carbon can also become graphite with no barrier, which may be too easy, the precursor alone first goes on depositing at 200 °C in rev-vdW-DF2. Only bare C atoms and chains become graphite, so any other fragments can jam the face, and delay that by over 100 K. Near or below the simulated amounts of O*, DFT's layers rebuild the face or react, so their saturation is unsure, and a real face may go on reacting.", "rev-vdW-DF2": 0.0, "r²SCAN+rVV10": 0.0, "optB88-vdW": 0.0, "RPBE": 0.0}, {"member": "O3", "note": "With O2 or O3 alone, all 12 checked published processes of Co, Cu, Ni and W gave oxides, which can't grow in these cycles, so the growth of metallic Mo is probably false. As the precursor lands, a ligand already lets go of much of its hold on the metal, so its binding includes that, and its first barriers aren't those of the whole molecule. Whether a search finds such a form is partly chance, and can make similar precursors' binding differ by over 2 eV. The precursor's carbon has no sink in the model's main runs, so any that stays shuts the face, and limits the growth by assumption. A lack of deposition by the precursor alone, or a window's upper end, is therefore no sign that it's stable. In the other limit, if its carbon can also become graphite with no barrier, which may be too easy, the precursor alone first goes on depositing at 200 °C in rev-vdW-DF2. Only bare C atoms and chains become graphite, so any other fragments can jam the face, and delay that by over 100 K. At 175 °C in rev-vdW-DF2 the cycles don't settle, but swing, and their mean is given. Such swings need the model's uniform layer, and may not be real. Near or below the simulated amounts of O*, DFT's layers rebuild the face or react, so their saturation is unsure, and a real face may go on reacting.", "rev-vdW-DF2": 0.0, "r²SCAN+rVV10": 0.0, "optB88-vdW": 0.0, "RPBE": 0.0}, {"member": "O3 and then H2", "note": "With shared crowding, 0 K. The precursor's own deposition leaves 0 K of rev-vdW-DF2's window if its carbon can also become graphite with no barrier. At 400 °C rev-vdW-DF2 favours solid C after MoH2(EtCp)2, by 0.52 eV an atom; and MoO2 after O3, by 1.65 eV an atom; and MoO2 after H2, by 0.09 eV an atom. The model keeps such atoms on top, for another dose to remove, so a real film may be less pure, or that solid. As the precursor lands, a ligand already lets go of much of its hold on the metal, so its binding includes that, and its first barriers aren't those of the whole molecule. Whether a search finds such a form is partly chance, and can make similar precursors' binding differ by over 2 eV. The precursor's carbon has no sink in the model's main runs, so any that stays shuts the face, and limits the growth by assumption. A lack of deposition by the precursor alone, or a window's upper end, is therefore no sign that it's stable. In the other limit, if its carbon can also become graphite with no barrier, which may be too easy, the precursor alone first goes on depositing at 200 °C in rev-vdW-DF2. Only bare C atoms and chains become graphite, so any other fragments can jam the face, and delay that by over 100 K. Near or below the simulated amounts of O*, DFT's layers rebuild the face or react, so their saturation is unsure, and a real face may go on reacting.", "rev-vdW-DF2": 25.0, "r²SCAN+rVV10": 0.0, "optB88-vdW": 25.0, "RPBE": 0.0}, {"member": "chd", "note": "As the precursor lands, a ligand already lets go of much of its hold on the metal, so its binding includes that, and its first barriers aren't those of the whole molecule. Whether a search finds such a form is partly chance, and can make similar precursors' binding differ by over 2 eV. The precursor's carbon has no sink in the model's main runs, so any that stays shuts the face, and limits the growth by assumption. A lack of deposition by the precursor alone, or a window's upper end, is therefore no sign that it's stable. In the other limit, if its carbon can also become graphite with no barrier, which may be too easy, the precursor alone first goes on depositing at 200 °C in rev-vdW-DF2. Only bare C atoms and chains become graphite, so any other fragments can jam the face, and delay that by over 100 K.", "rev-vdW-DF2": 0.0, "r²SCAN+rVV10": 0.0, "optB88-vdW": 0.0, "RPBE": 0.0}], "agreement": {"margin": 25.0, "all methods but RPBE": {"on_each_member's_sign": {"agree": 1, "disagree": 0, "too_close_to_tell": 22}, "on_each_pair's_order": {"agree": 22, "disagree": 0, "too_close_to_tell": 231}}, "all methods": {"on_each_member's_sign": {"agree": 0, "disagree": 0, "too_close_to_tell": 23}, "on_each_pair's_order": {"agree": 0, "disagree": 0, "too_close_to_tell": 253}}, "r²SCAN+rVV10 against rev-vdW-DF2": {"on_each_member's_sign": {"agree": 1, "disagree": 0, "too_close_to_tell": 22}, "on_each_pair's_order": {"agree": 22, "disagree": 0, "too_close_to_tell": 231}, "mean_difference": -10.9, "mean_absolute_difference_as_percent_of_the_mean_size": null, "mean_absolute_difference_in_changes_between_members_as_percent_of_their_mean_size": 82.9}, "optB88-vdW against rev-vdW-DF2": {"on_each_member's_sign": {"agree": 1, "disagree": 0, "too_close_to_tell": 22}, "on_each_pair's_order": {"agree": 22, "disagree": 0, "too_close_to_tell": 231}, "mean_difference": -2.17, "mean_absolute_difference_as_percent_of_the_mean_size": null, "mean_absolute_difference_in_changes_between_members_as_percent_of_their_mean_size": 17.1}, "RPBE against rev-vdW-DF2": {"on_each_member's_sign": {"agree": 0, "disagree": 0, "too_close_to_tell": 23}, "on_each_pair's_order": {"agree": 0, "disagree": 0, "too_close_to_tell": 253}, "mean_difference": -12.0, "mean_absolute_difference_as_percent_of_the_mean_size": null, "mean_absolute_difference_in_changes_between_members_as_percent_of_their_mean_size": 91.5}}}]}